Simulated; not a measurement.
{"material": "Pnma YScO₃(110) on I4₁22 CdAs₂(110)", "family": "junctions of semiconductors and insulators", "design": {"substrate": "CdAs2", "film": "YScO3", "fit": 1}, "method": "One abrupt interface between two stoichiometric slabs in vacuum, at 0 K, with the film strained to the substrate. Indices are on the axes of each space group's standard setting. Each crystal was relaxed beforehand in r²SCAN+rVV10 in VASP. The learned potential PET-MAD ranked its faces and endings, and with D3 chose the arrangement, and but for magnetic metals and some other magnets set the film's thinning and inner displacements and each slab's far face, which DFT holds as they are. r²SCAN+rVV10 in our DFT code (PAW, 480 eV, dipole correction) relaxed up to 6 Å on each side of the interface, and the same atoms of each slab alone, for up to three pairs of endings. The values are those of the pair with the highest work of separation less the cost of its two cuts, which is the potential's less what the bare slabs gain in DFT. Band edges are those of the unstrained bulk crystals in HSE06, plus any spin–orbit shift from r²SCAN in VASP, lined up by the atoms' potentials in each slab's middle, and followed to the interface along any field there.", "check_against_measurements": {"summary": "The valence offsets were compared with published measurements on 103 pairs, whatever face was measured, and the conduction offsets on 40, many of them derived from measured gaps. They were 0.91 and 0.93 eV off (root mean square). Half of the valence offsets were within 0.38 eV, but 19 missed by over 1 eV, and the worst by 3.9 eV. Sorted afterwards, those with a face that is said to be made neutral by a partly filled plane, or with a warning of a field, did no better than predicting no change, and those with a gap of over 6 eV were about 1.2 eV off. The work and the dipole are unchecked. About a fifth of the library was added after this comparison: most of its magnets, ordered alloys and semimetals, every crystal of over 24 atoms, and those with Pr, Nd or a noble gas.", "properties": {"valence offset": {"bar": "missed, with a mean error in a change of 0.92 eV, against a bar of 0.35 and 1.76 for predicting no change", "least_change_taken_as_resolved": "0.95 eV"}, "conduction offset": {"bar": "missed, with a mean error in a change of 0.70 eV, against a bar of 0.35 and 1.42 for predicting no change", "least_change_taken_as_resolved": "0.95 eV"}}}, "known_limit": "Our DFT code often warns that a k-mesh, which is shifted off Γ, lacks the crystal's symmetry. For 107 bulk crystals with that warning, the HSE06 gaps were within 0.1 eV of VASP's. Its effect on the slabs is untested.", "warnings": ["Nothing tests how far the two crystals would react in time, or whether this interface could be grown. Other faces, endings or oxygen contents can give very different values."], "caution": "Some of these results are doubtful; see the notes after them.", "substrate": {"formula": "CdAs2", "space_group": "I4_122", "lattice_lengths_A": [7.997, 7.997, 4.701], "face": "(110)", "cells_in_the_ending": 2, "outer_planes_before_relaxing": "Cd, As₄ at 1.8 Å, Cd₂ at 2.8 Å", "on_the_relaxed_bare_face": "each element's outermost atom lies at a depth of 0.0 Å for Cd and 0.8 Å for As", "hse06_gap_eV": 0.91, "r2scan_rvv10_gap_without_spin_orbit_coupling_eV": 0.6, "spin_orbit_coupling_included": true, "bare_ionisation_energy_eV": 5.01, "bare_electron_affinity_eV": 4.1}, "film": {"formula": "YScO3", "space_group": "Pnma", "lattice_lengths_A": [5.715, 7.888, 5.417], "face": "(110)", "cells_in_the_ending": 1, "outer_planes_before_relaxing": "Y, O₂ at 0.5 Å, O at 0.9 Å, Sc₂ at 1.5 Å (the cut goes through a plane of YO₃, and leaves it partly filled, with O₂)", "on_the_relaxed_bare_face": "each element's outermost atom lies at a depth of 0.0 Å for O, 0.4 Å for Y and 1.5 Å for Sc", "note": "The lattice lengths are the unstrained crystal's, and the bare levels the strained film's.", "hse06_gap_eV": 6.3, "r2scan_rvv10_gap_without_spin_orbit_coupling_eV": 5.03, "spin_orbit_coupling_included": true, "bare_ionisation_energy_eV": 6.55, "bare_electron_affinity_eV": 0.24}, "fit": "2 cells of YScO₃(110) on 4 of CdAs₂(110), with [1-10] along [001], in 106.3 Å² and 256 atoms; the film is strained by +4.4% and −3.5% in the plane and −0.2% along its normal", "values": {"valence_offset_eV": -2.56, "conduction_offset_eV": 2.83, "work_of_separation_J_per_m2": 0.86, "shortest_distance_across_A": 2.12, "interface_dipole_eV": -1.03, "alignment": "straddling (type I), with the lower conduction edge in CdAs₂ and the higher valence edge in CdAs₂"}, "standard_errors": {}, "definitions": {"valence_offset_eV": "The film's valence edge less the substrate's.", "conduction_offset_eV": "The film's conduction edge less the substrate's.", "work_of_separation_J_per_m2": "The energy to part the interface into two relaxed slabs, with the film still strained.", "shortest_distance_across_A": "The shortest distance between an atom of the substrate and one of the film.", "interface_dipole_eV": "How far joining raises the film's levels against the substrate's, from where a common vacuum level puts them."}, "search": ["the learned potential PET-MAD, with D3's dispersion, relaxed 32 placings of 2 pairs of endings, and has a work of separation of 0.92 J/m² for this one", "CdAs₂(110) is made neutral by a partly filled outer plane, and ends, before relaxing and in 2 cells of its face, in Cd, As₄ at 1.8 Å, Cd₂ at 2.8 Å", "YScO₃ ends, before relaxing and in one cell of its face, in Y, O₂ at 0.5 Å, O at 0.9 Å, Sc₂ at 1.5 Å (the cut goes through a plane of YO₃, and leaves it partly filled, with O₂)"], "other_endings": ["in the same DFT with YScO₃ ending in O₂, YO at 0.7 Å, Sc₂ at 1.4 Å, YO at 2.1 Å (the cut goes through a plane of YO₃, and leaves it partly filled, with O₂), which ranks 0.25 J/m² behind: valence offset −3.08 eV, conduction offset +2.31 eV, dipole −0.40 eV and work of separation 0.72 J/m², with a bare ionisation energy of 7.69 eV for YScO₃ and O–Cd nearest across (its joined cell's furthest atom, of Cd, moved 1.61 Å; less sure, for states deep in a bare slab's gap, a rearranged joined cell and a rearranged bare slab)"], "bonding": "shortest distance across 2.12 Å (O–Cd, the film's atom first); contacts within 1.17 times their covalent radii and 0.7 Å of both atoms' shortest: O–Cd 2.8 per nm² at 2.12–2.26 Å, Y–As 3.8 per nm² at 2.95–3.53 Å", "structure": {"cell_A": [[9.402, 0.0, 0.0], [0.0, 11.309, 0.0], [0.0, 0.0, 56.0]], "symbols": "Cd As As As As Cd Cd As As As As Cd Cd As As As As Cd Cd As As As As Cd Cd As As As As Cd Cd As As As As Cd Cd As As As As Cd Cd As As As As Cd Cd As As As As Cd Cd As As As As Cd Cd As As As As Cd Cd As As As As Cd Cd As As As As Cd Cd As As As As Cd Cd As As As As Cd Cd As As As As Cd Y O O O Sc Sc O Y O O O O Y O Sc Sc O Y O O O O Y O Sc Sc O Y O O O O Y O Sc Sc O Y O O O O Y O Sc Sc O Y O O O O Y O Sc Sc O Y O O O O Y O Sc Sc O Y O O O O Y O Sc Sc O O O Y Y O O O Sc Sc O Y O O O O Y O Sc Sc O Y O O O O Y O Sc Sc O Y O O O O Y O Sc Sc O Y O O O O Y O Sc Sc O Y O O O O Y O Sc Sc O Y O O O O Y O Sc Sc O Y O O O O Y O Sc Sc O O O Y", "substrate_atoms": 96, "positions_from_the_learned_potential_A": [[4.72, 11.26, 7.38], [1.86, 1.12, 8.85], [0.64, 4.64, 8.72], [4.06, 6.67, 8.72], [2.84, 10.19, 8.87], [3.63, 3.0, 9.9], [1.07, 8.3, 9.91], [1.73, 4.6, 10.89], [0.58, 1.07, 10.93], [4.13, 10.23, 10.94], [2.97, 6.7, 10.89], [2.35, 0.0, 12.67], [4.7, 5.65, 12.67], [4.11, 1.07, 14.43], [2.94, 4.58, 14.43], [1.76, 6.73, 14.43], [0.59, 10.24, 14.43], [1.18, 2.83, 15.5], [3.53, 8.48, 15.5], [4.11, 4.58, 16.57], [2.94, 1.07, 16.57], [1.76, 10.24, 16.57], [0.59, 6.73, 16.57], [4.7, 0.0, 18.33], [2.35, 5.65, 18.33], [1.76, 1.07, 20.08], [0.59, 4.58, 20.08], [4.11, 6.73, 20.08], [2.94, 10.24, 20.08], [3.53, 2.83, 21.15], [1.18, 8.48, 21.15], [1.76, 4.58, 22.23], [0.59, 1.07, 22.23], [4.11, 10.24, 22.23], [2.94, 6.73, 22.23], [2.28, 11.18, 23.99], [4.66, 5.66, 23.98], [4.05, 1.0, 25.68], [2.91, 4.64, 25.78], [1.7, 6.75, 25.88], [0.65, 10.21, 25.94], [1.34, 2.68, 26.8], [3.49, 8.58, 26.99], [4.16, 4.62, 27.9], [3.08, 1.04, 27.91], [1.8, 10.3, 28.1], [0.24, 6.61, 27.91], [2.36, 6.1, 29.28], [0.02, 11.26, 7.38], [6.56, 1.12, 8.85], [5.34, 4.64, 8.72], [8.76, 6.67, 8.72], [7.54, 10.19, 8.87], [8.33, 3.0, 9.9], [5.77, 8.3, 9.91], [6.44, 4.6, 10.89], [5.28, 1.07, 10.93], [8.83, 10.23, 10.94], [7.67, 6.7, 10.89], [7.05, 0.0, 12.67], [9.4, 5.65, 12.67], [8.81, 1.07, 14.43], [7.64, 4.58, 14.43], [6.46, 6.73, 14.43], [5.29, 10.24, 14.43], [5.88, 2.83, 15.5], [8.23, 8.48, 15.5], [8.81, 4.58, 16.57], [7.64, 1.07, 16.57], [6.46, 10.24, 16.57], [5.29, 6.73, 16.57], [9.4, 0.0, 18.33], [7.05, 5.65, 18.33], [6.46, 1.07, 20.08], [5.29, 4.58, 20.08], [8.81, 6.73, 20.08], [7.64, 10.24, 20.08], [8.23, 2.83, 21.15], [5.88, 8.48, 21.15], [6.46, 4.58, 22.23], [5.29, 1.07, 22.23], [8.81, 10.24, 22.23], [7.64, 6.73, 22.23], [7.07, 11.28, 24.0], [0.08, 5.79, 23.96], [8.86, 1.03, 25.76], [7.64, 4.58, 25.52], [6.48, 6.72, 25.65], [5.28, 10.21, 25.7], [5.99, 2.62, 26.34], [8.08, 8.62, 26.79], [8.85, 4.37, 27.6], [7.68, 1.05, 27.89], [6.35, 10.32, 27.88], [5.3, 6.78, 27.76], [6.75, 3.74, 29.0], [4.43, 3.67, 48.57], [2.54, 2.6, 48.62], [4.25, 0.12, 48.49], [6.57, 9.97, 48.16], [6.05, 0.48, 47.53], [1.17, 3.39, 47.48], [4.92, 2.37, 46.92], [3.07, 0.92, 46.78], [7.66, 1.43, 46.78], [9.21, 10.1, 46.36], [1.07, 1.85, 46.3], [2.61, 9.97, 46.38], [7.22, 9.11, 46.21], [5.29, 10.94, 45.87], [4.25, 3.55, 45.22], [8.98, 0.65, 45.41], [3.28, 1.82, 44.69], [1.22, 3.47, 44.4], [5.97, 2.83, 44.38], [7.57, 10.95, 44.15], [8.71, 2.41, 44.15], [0.92, 11.29, 43.91], [5.64, 0.68, 43.88], [3.65, 10.29, 43.59], [2.63, 0.72, 43.01], [7.33, 3.55, 43.02], [1.6, 2.47, 42.43], [9.06, 0.77, 42.11], [4.36, 1.45, 42.13], [5.94, 10.29, 41.87], [7.12, 1.8, 41.85], [8.68, 9.93, 41.6], [3.99, 9.27, 41.61], [2.01, 10.96, 41.3], [1.01, 3.55, 40.71], [5.71, 0.72, 40.71], [0.01, 1.79, 40.12], [7.43, 3.49, 39.81], [2.75, 2.82, 39.82], [4.31, 10.95, 39.57], [5.49, 2.47, 39.55], [7.07, 11.31, 39.29], [2.36, 0.67, 39.3], [0.42, 10.28, 38.98], [8.8, 0.72, 38.4], [4.09, 3.55, 38.4], [7.77, 2.47, 37.82], [5.83, 0.77, 37.49], [1.12, 1.45, 37.51], [2.7, 10.29, 37.25], [3.88, 1.8, 37.23], [5.44, 9.93, 36.98], [0.76, 9.27, 36.99], [8.18, 10.96, 36.68], [7.18, 3.55, 36.09], [2.48, 0.72, 36.09], [6.15, 1.82, 35.51], [4.16, 3.48, 35.25], [8.9, 2.85, 35.2], [1.09, 10.88, 34.98], [2.23, 2.47, 34.93], [3.83, 0.03, 34.72], [8.6, 0.68, 34.71], [6.44, 10.26, 34.4], [5.55, 0.74, 33.85], [0.84, 3.47, 33.67], [4.59, 2.54, 33.24], [2.57, 0.64, 32.9], [7.29, 1.5, 32.9], [8.73, 10.36, 32.81], [0.59, 1.64, 32.74], [2.08, 9.92, 32.32], [6.7, 9.48, 32.28], [4.75, 10.89, 32.17], [3.78, 3.35, 31.56], [8.6, 0.59, 31.61], [3.18, 1.56, 31.02], [5.65, 2.77, 30.59], [7.11, 11.08, 30.71], [5.13, 0.66, 30.27], [4.43, 9.32, 48.57], [2.54, 8.25, 48.62], [4.25, 5.77, 48.49], [6.57, 4.31, 48.16], [6.05, 6.14, 47.53], [1.17, 9.04, 47.48], [4.92, 8.03, 46.92], [3.07, 6.57, 46.78], [7.66, 7.08, 46.78], [9.21, 4.45, 46.36], [1.07, 7.5, 46.3], [2.61, 4.31, 46.38], [7.22, 3.46, 46.21], [5.29, 5.29, 45.87], [4.25, 9.21, 45.22], [8.98, 6.3, 45.41], [3.28, 7.47, 44.69], [1.22, 9.12, 44.4], [5.97, 8.48, 44.38], [7.57, 5.3, 44.15], [8.71, 8.06, 44.15], [0.92, 5.63, 43.91], [5.64, 6.33, 43.88], [3.65, 4.63, 43.59], [2.63, 6.38, 43.01], [7.33, 9.2, 43.02], [1.6, 8.12, 42.43], [9.06, 6.43, 42.11], [4.36, 7.11, 42.13], [5.94, 4.63, 41.87], [7.12, 7.46, 41.85], [8.68, 4.27, 41.6], [3.99, 3.61, 41.61], [2.01, 5.3, 41.3], [1.01, 9.2, 40.71], [5.71, 6.38, 40.71], [0.01, 7.45, 40.12], [7.43, 9.14, 39.81], [2.75, 8.48, 39.82], [4.31, 5.29, 39.57], [5.49, 8.12, 39.55], [7.07, 5.65, 39.29], [2.36, 6.32, 39.3], [0.42, 4.63, 38.98], [8.8, 6.38, 38.4], [4.09, 9.2, 38.4], [7.77, 8.12, 37.82], [5.83, 6.43, 37.49], [1.12, 7.11, 37.51], [2.7, 4.63, 37.25], [3.88, 7.46, 37.23], [5.44, 4.27, 36.98], [0.76, 3.61, 36.99], [8.18, 5.3, 36.68], [7.18, 9.2, 36.09], [2.48, 6.38, 36.09], [6.17, 7.45, 35.48], [4.17, 9.19, 35.21], [8.88, 8.45, 35.19], [1.11, 5.26, 34.94], [2.23, 8.11, 34.92], [3.84, 5.64, 34.72], [8.58, 6.27, 34.73], [6.55, 4.69, 34.44], [5.53, 6.37, 33.88], [0.79, 9.14, 33.69], [4.44, 8.06, 33.2], [2.56, 6.32, 32.98], [7.09, 7.14, 32.48], [8.72, 4.69, 32.85], [0.55, 7.26, 32.73], [2.15, 4.3, 32.28], [6.73, 3.66, 32.45], [4.9, 5.16, 32.18], [3.7, 9.03, 31.58], [8.65, 6.17, 31.61], [3.2, 7.12, 30.94], [5.44, 8.74, 30.62], [7.27, 5.21, 30.54], [5.52, 6.62, 30.67]], "relaxed_positions_A": [[4.72, 11.26, 7.38], [1.86, 1.12, 8.85], [0.64, 4.64, 8.72], [4.06, 6.67, 8.72], [2.84, 10.19, 8.87], [3.63, 3.0, 9.9], [1.07, 8.3, 9.91], [1.73, 4.6, 10.89], [0.58, 1.07, 10.93], [4.13, 10.23, 10.94], [2.97, 6.7, 10.89], [2.35, 0.0, 12.67], [4.7, 5.65, 12.67], [4.11, 1.07, 14.43], [2.94, 4.58, 14.43], [1.76, 6.73, 14.43], [0.59, 10.24, 14.43], [1.18, 2.83, 15.5], [3.53, 8.48, 15.5], [4.11, 4.58, 16.57], [2.94, 1.07, 16.57], [1.76, 10.24, 16.57], [0.59, 6.73, 16.57], [4.7, 0.0, 18.33], [2.35, 5.65, 18.33], [1.76, 1.07, 20.08], [0.59, 4.58, 20.08], [4.11, 6.73, 20.08], [2.94, 10.24, 20.08], [3.53, 2.83, 21.15], [1.18, 8.48, 21.15], [1.76, 4.58, 22.23], [0.59, 1.07, 22.23], [4.11, 10.24, 22.23], [2.94, 6.73, 22.23], [2.28, 11.2, 23.97], [4.67, 5.66, 23.99], [4.03, 1.02, 25.67], [2.91, 4.6, 25.77], [1.75, 6.76, 25.81], [0.64, 10.23, 25.88], [1.31, 2.7, 26.9], [3.5, 8.62, 26.96], [4.18, 4.64, 27.91], [3.09, 1.04, 27.92], [1.77, 10.31, 28.07], [0.3, 6.68, 27.85], [2.4, 6.19, 29.24], [0.02, 11.26, 7.38], [6.56, 1.12, 8.85], [5.34, 4.64, 8.72], [8.76, 6.67, 8.72], [7.54, 10.19, 8.87], [8.33, 3.0, 9.9], [5.77, 8.3, 9.91], [6.44, 4.6, 10.89], [5.28, 1.07, 10.93], [8.83, 10.23, 10.94], [7.67, 6.7, 10.89], [7.05, 0.0, 12.67], [9.4, 5.65, 12.67], [8.81, 1.07, 14.43], [7.64, 4.58, 14.43], [6.46, 6.73, 14.43], [5.29, 10.24, 14.43], [5.88, 2.83, 15.5], [8.23, 8.48, 15.5], [8.81, 4.58, 16.57], [7.64, 1.07, 16.57], [6.46, 10.24, 16.57], [5.29, 6.73, 16.57], [9.4, 0.0, 18.33], [7.05, 5.65, 18.33], [6.46, 1.07, 20.08], [5.29, 4.58, 20.08], [8.81, 6.73, 20.08], [7.64, 10.24, 20.08], [8.23, 2.83, 21.15], [5.88, 8.48, 21.15], [6.46, 4.58, 22.23], [5.29, 1.07, 22.23], [8.81, 10.24, 22.23], [7.64, 6.73, 22.23], [7.08, 11.29, 23.99], [0.07, 5.75, 23.95], [8.85, 1.07, 25.75], [7.65, 4.59, 25.55], [6.5, 6.75, 25.65], [5.31, 10.25, 25.71], [6.01, 2.6, 26.28], [8.08, 8.67, 26.85], [8.85, 4.45, 27.66], [7.71, 1.07, 27.93], [6.34, 10.35, 27.92], [5.3, 6.79, 27.76], [6.72, 3.7, 28.98], [4.43, 3.66, 48.6], [2.54, 2.6, 48.64], [4.25, 0.12, 48.52], [6.57, 9.96, 48.18], [6.05, 0.48, 47.56], [1.17, 3.39, 47.51], [4.92, 2.37, 46.94], [3.07, 0.91, 46.81], [7.66, 1.42, 46.81], [9.21, 10.1, 46.38], [1.07, 1.84, 46.33], [2.61, 9.97, 46.41], [7.22, 9.11, 46.24], [5.29, 10.94, 45.89], [4.25, 3.55, 45.24], [8.98, 0.64, 45.44], [3.28, 1.81, 44.72], [1.22, 3.47, 44.43], [5.97, 2.83, 44.41], [7.57, 10.95, 44.18], [8.71, 2.41, 44.18], [0.92, 11.29, 43.93], [5.64, 0.68, 43.91], [3.65, 10.29, 43.62], [2.63, 0.72, 43.04], [7.33, 3.54, 43.04], [1.6, 2.47, 42.46], [9.06, 0.77, 42.14], [4.36, 1.45, 42.15], [5.94, 10.28, 41.89], [7.12, 1.8, 41.88], [8.68, 9.92, 41.62], [3.99, 9.26, 41.63], [2.01, 10.96, 41.32], [1.01, 3.54, 40.74], [5.71, 0.72, 40.73], [0.01, 1.79, 40.15], [7.43, 3.49, 39.84], [2.75, 2.82, 39.85], [4.31, 10.94, 39.59], [5.49, 2.46, 39.58], [7.07, 11.3, 39.32], [2.36, 0.66, 39.33], [0.42, 10.28, 39.01], [8.8, 0.72, 38.42], [4.09, 3.54, 38.43], [7.77, 2.47, 37.85], [5.83, 0.77, 37.52], [1.12, 1.45, 37.54], [2.7, 10.28, 37.28], [3.88, 1.8, 37.26], [5.44, 9.92, 37.01], [0.76, 9.26, 37.02], [8.18, 10.96, 36.71], [7.18, 3.54, 36.12], [2.48, 0.72, 36.12], [6.14, 1.82, 35.54], [4.17, 3.48, 35.28], [8.9, 2.83, 35.23], [1.1, 10.86, 35.0], [2.23, 2.46, 34.96], [3.84, 0.02, 34.76], [8.59, 0.67, 34.72], [6.46, 10.28, 34.43], [5.55, 0.74, 33.87], [0.83, 3.46, 33.7], [4.58, 2.52, 33.27], [2.57, 0.62, 32.94], [7.28, 1.5, 32.91], [8.73, 10.35, 32.85], [0.58, 1.62, 32.79], [2.1, 9.9, 32.36], [6.7, 9.47, 32.32], [4.75, 10.88, 32.21], [3.77, 3.34, 31.58], [8.6, 0.59, 31.63], [3.18, 1.55, 31.05], [5.64, 2.76, 30.64], [7.1, 11.07, 30.75], [5.13, 0.66, 30.3], [4.43, 9.32, 48.6], [2.54, 8.25, 48.64], [4.25, 5.77, 48.52], [6.57, 4.31, 48.18], [6.05, 6.14, 47.56], [1.17, 9.04, 47.51], [4.92, 8.03, 46.94], [3.07, 6.57, 46.81], [7.66, 7.08, 46.81], [9.21, 4.44, 46.38], [1.07, 7.5, 46.33], [2.61, 4.31, 46.41], [7.22, 3.46, 46.24], [5.29, 5.28, 45.89], [4.25, 9.21, 45.24], [8.98, 6.3, 45.44], [3.28, 7.47, 44.72], [1.22, 9.12, 44.43], [5.97, 8.48, 44.41], [7.57, 5.3, 44.18], [8.71, 8.06, 44.18], [0.92, 5.63, 43.93], [5.64, 6.33, 43.91], [3.65, 4.63, 43.62], [2.63, 6.38, 43.04], [7.33, 9.2, 43.04], [1.6, 8.12, 42.46], [9.06, 6.42, 42.14], [4.36, 7.1, 42.15], [5.94, 4.63, 41.89], [7.12, 7.45, 41.88], [8.68, 4.27, 41.62], [3.99, 3.61, 41.63], [2.01, 5.3, 41.32], [1.01, 9.2, 40.74], [5.71, 6.37, 40.73], [0.01, 7.45, 40.15], [7.43, 9.14, 39.84], [2.75, 8.48, 39.85], [4.31, 5.29, 39.59], [5.49, 8.12, 39.58], [7.07, 5.65, 39.32], [2.36, 6.32, 39.33], [0.42, 4.63, 39.01], [8.8, 6.38, 38.42], [4.09, 9.2, 38.43], [7.77, 8.12, 37.85], [5.83, 6.42, 37.52], [1.12, 7.1, 37.54], [2.7, 4.63, 37.28], [3.88, 7.45, 37.26], [5.44, 4.27, 37.01], [0.76, 3.61, 37.02], [8.18, 5.3, 36.71], [7.18, 9.2, 36.12], [2.48, 6.37, 36.12], [6.17, 7.46, 35.51], [4.17, 9.18, 35.24], [8.87, 8.44, 35.22], [1.11, 5.25, 34.96], [2.23, 8.1, 34.95], [3.85, 5.64, 34.76], [8.58, 6.27, 34.73], [6.54, 4.69, 34.46], [5.53, 6.37, 33.91], [0.78, 9.13, 33.72], [4.45, 8.05, 33.23], [2.56, 6.29, 33.0], [7.1, 7.12, 32.53], [8.71, 4.67, 32.88], [0.54, 7.24, 32.77], [2.14, 4.28, 32.31], [6.71, 3.66, 32.47], [4.87, 5.16, 32.21], [3.71, 9.02, 31.61], [8.65, 6.14, 31.63], [3.2, 7.11, 30.97], [5.46, 8.71, 30.66], [7.25, 5.18, 30.6], [5.52, 6.59, 30.69]], "largest_force_eV_per_A": 0.052}, "notes_on_the_results": {"warnings": ["Alone, the slab of CdAs₂ has states deep in its gap, as a face that isn't fully reconstructed does. Its bare levels, the dipole and the work may therefore be far from a real surface's, and so may the line-up where the crystals hardly bond.", "YScO₃'s bare levels, and so the dipole, are those of its partly filled plane, and may be far from a real surface's. So may the line-up, where the crystals hardly bond.", "The joined cell has rearranged, moving an atom of Cd in CdAs₂ by 2.1 Å, and another search could end elsewhere.", "Alone, the slab of CdAs₂ has rearranged, moving an atom of Cd by 4.1 Å. Its bare levels are that slab's, and the work is measured against it."]}, "run_times": ["structure search with the learned potential PET-MAD and D3 (256 atoms): 493 s on 16 vCPUs (Intel Xeon).", "r²SCAN+rVV10 potentials and edges of a bulk crystal in our DFT code, 2 runs (6 to 20 atoms): 7 to 13 s each on 16 vCPUs (AMD EPYC).", "HSE06 band edges of a bulk crystal in our DFT code (6 atoms): 24 s on 16 vCPUs (AMD EPYC).", "HSE06 band edges of a bulk crystal in our DFT code (20 atoms): 14 s on 60 vCPUs (AMD EPYC).", "r²SCAN+rVV10 relaxation of a slab in our DFT code, 5 runs (96 to 256 atoms): 178 to 3,794 s each on 16 vCPUs (AMD EPYC, Intel Xeon).", "r²SCAN+rVV10 single point of a slab in our DFT code, 5 runs (96 to 256 atoms): 96 to 884 s each on 16 vCPUs (AMD EPYC)."]}